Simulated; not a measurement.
{"property": "nucleation of a metal on a surface: a small cluster, flat against heaped", "metal": "Nb", "atoms": 6, "substrate": "bare cubic TaN(100), distorted", "series": ["Nb clusters on bare cubic TaN(100), distorted, by the number of atoms", "Clusters of 6 atoms on bare cubic TaN(100), distorted, by the metal", "Clusters of 6 Nb atoms, by the substrate"], "slab": "The slab was cut from the bulk crystal, with 3 atomic layers. The lowest is held at the bulk's places. Its cell has 96 atoms. Real cubic TaN has vacancies. This perfect, thin slab distorts, which in r²SCAN+rVV10 lifts one top N in four and lowers the energy by about 0.17 eV for each top Ta. That pattern is this cell's, not a measured one, and another functional or an adsorbate can change it. ", "method": "Plane-wave PAW DFT, with a dipole correction, a 3×3 k-mesh and 0.15 eV of Gaussian smearing, from which the energies are extrapolated to none. PBEsol (cutoff 510 eV) chose the structures. r²SCAN+rVV10 (510 eV) and RPBE (510 eV) relaxed those again wherever they give a value, with no wider search. All are on r²SCAN+rVV10's lattice. In the DFT code each final energy had a search for lower electronic states with collinear spins, which doesn't try every magnetic order. There is no spin–orbit, zero-point or thermal term, and no vibrations were calculated. The free atom is in each method's lowest state, which needn't be the real atom's.", "search": "The learned potentials PET-MAD-S v1.6.0 and PET-OMat-S v1.0.0 (with D3) and a third one relaxed 490 random, grown and altered starts, and any that split or came within 4.3 Å of its periodic image was dropped. PBEsol at 450 eV on a 2×2 k-mesh shifted off Γ began to relax 26 of their low structures, and went on with 9, of which 4 had the full settings. A potential also chose some of the relaxations' steps, but every structure here ends on DFT's own forces (at most 0.06 eV/Å, or 0.08 in the other relaxed methods).", "definitions": "A cluster is heaped if an atom sits on top of others, or stands over 1.2 Å above one and clearly further from the slab, so an upright one counts. Any other is called flat, and can be tilted, puckered or even three-dimensional. Either may be a saddle. One under which a bond of the slab has parted counts apart, as reacted. Reactions, alloying and defects weren't searched for. But for their difference, the energies are of the lower of flat and heaped, and a positive binding is a gain.", "known_errors": "This method missed our own marks against measurements. In r²SCAN+rVV10, dimers' binding on metals had a median error of 47% (0.09 eV; always guessing the measured median gives 34%), too strong in 6 of 14, with the right sign in 10 of 11 changes over 0.1 eV. Lone atoms' binding, nearly all on metals, had a median error of 26% (0.53 eV; always guessing the measured median gives 15%), too strong in 21 of 26, with the right sign in 48 of 62 changes over 0.1 eV. Whether the flat cluster of six is the lower gave the observed wetting in 50 of 59 pairs, and wrongly said 'wets' in 9 and 'does not wet' in 0, while guessing that metals alone are wetted gets 50. No nitride, silica or passivated face was among these. A search of twice the effort from another seed, on 25 random pairs of this sort, ended over 0.1 eV lower for 8 of 129 structures and as much higher for 1 (by at most 1.2 eV, or 11% of that one's binding against free atoms). It found 6 forms that the first hadn't, and missed 3. With a denser mesh (and a metal one layer thicker) or a wider sheet, the binding per atom of 12 clusters of four against free atoms moved by at most 0.09 eV (2%). Heaped less flat moved by at most 0.11 eV (10% of its mean size), but for one case whose new search missed the lowest heap, by 2.0 eV.", "doubts": ["Some of these results are doubtful; see the notes after them."], "energies_eV": {"heaped less flat, for the whole cluster (positive if flat is lower)": {"PBEsol": 1.41, "r²SCAN+rVV10": 1.47, "RPBE": 1.16}, "binding per atom, against lone adatoms": {"PBEsol": 1.75, "r²SCAN+rVV10": 1.71, "RPBE": 1.63}, "binding of the last atom, against a lone adatom": {"PBEsol": 2.61, "r²SCAN+rVV10": 2.66, "RPBE": 2.48}, "energy per atom over the bulk metal": {"PBEsol": 0.97, "r²SCAN+rVV10": 0.94, "RPBE": 1.02}, "binding per atom, against free atoms": {"PBEsol": 6.73, "r²SCAN+rVV10": 5.82, "RPBE": 5.37}, "binding against two clusters, of 4 and 2 atoms": {"PBEsol": 2.08, "r²SCAN+rVV10": 2.38, "RPBE": 2.09}, "binding against two clusters, of 3 and 3 atoms": {"PBEsol": 3.21, "r²SCAN+rVV10": 3.63, "RPBE": 3.21}}, "agreement_on_the_sign": {"heaped less flat, for the whole cluster (positive if flat is lower)": "all 3 methods agree", "binding per atom, against lone adatoms": "all 3 methods agree"}, "reacted_over_the_lowest_intact_in_PBEsol_eV": -0.54, "structures_in_PBEsol": {"surface_cell_ang": [[12.41, 0.0], [0.0, 12.41]], "flat": {"shape": "planar", "raised_atoms": 0, "distances_between_neighbours_ang": [2.61, 2.61, 2.63, 2.89, 2.89, 2.89, 2.89], "each_atom's_nearest_in_the_slab_ang": ["N 2.05", "N 2.05", "N 2.05", "N 2.05", "N 2.05", "N 2.05"], "heights_over_the_clean_slab's_highest_atom_but_H_ang": [1.67, 1.65, 1.65, 1.67, 1.67, 1.67], "largest_move_of_a_slab_atom_but_H_ang": 0.39, "bader_charge_e": 1.72, "atoms'_Hirshfeld_moments_muB": [0.0, 0.0, 0.0, 0.0, 0.0, 0.0], "moment_of_the_cell_muB": 0.0, "work_function_eV": 3.48, "binding_within_the_cluster_lifted_off_and_frozen_eV": 17.74, "binding_of_that_frozen_cluster_to_the_slab_eV": 22.65, "distance_to_its_periodic_image_ang": 6.6, "atoms_from_its_middle_ang": ["Nb 1.31 2.89 0.01", "Nb -1.32 0.00 -0.01", "Nb 1.32 0.00 -0.01", "Nb -1.31 -2.89 0.01", "Nb -1.30 2.89 0.01", "Nb 1.30 -2.89 0.01"], "nearest_slab_atoms_ang": ["N -1.60 -3.09 -2.01", "N 1.60 3.10 -2.01", "N 1.60 -3.10 -2.01", "N -1.60 3.09 -2.01", "N 1.56 0.00 -2.05", "N -1.56 0.00 -2.05", "Ta 0.00 -1.55 -1.99", "Ta 0.00 1.55 -1.99", "Ta 0.00 -4.72 -1.85", "Ta 0.00 4.72 -1.85", "Ta -3.23 -1.49 -1.96", "Ta 3.23 1.49 -1.96", "Ta 3.23 -1.49 -1.96", "Ta -3.23 1.49 -1.96", "Ta -3.17 -4.74 -2.01", "Ta 3.17 4.74 -2.01", "Ta -3.17 4.74 -2.01", "Ta 3.17 -4.74 -2.01"]}, "heaped": {"shape": "three-dimensional", "raised_atoms": 1, "distances_between_neighbours_ang": [2.47, 2.49, 2.49, 2.64, 2.65, 3.01, 3.04, 3.07, 3.23], "each_atom's_nearest_in_the_slab_ang": ["N 2.04", "N 2.08", "N 2.09", "N 2.08", "N 2.02", "Ta 3.12"], "heights_over_the_clean_slab's_highest_atom_but_H_ang": [1.65, 1.71, 1.73, 1.7, 1.65, 2.95], "largest_move_of_a_slab_atom_but_H_ang": 0.37, "bader_charge_e": 1.53, "atoms'_Hirshfeld_moments_muB": [0.0, 0.0, 0.0, 0.0, 0.0, 0.0], "moment_of_the_cell_muB": 0.0, "work_function_eV": 3.48, "binding_within_the_cluster_lifted_off_and_frozen_eV": 19.68, "binding_of_that_frozen_cluster_to_the_slab_eV": 19.3, "distance_to_its_periodic_image_ang": 6.5, "atoms_from_its_middle_ang": ["Nb -1.30 -0.95 -0.25", "Nb 1.76 2.28 -0.19", "Nb 1.71 -0.79 -0.17", "Nb -1.28 2.28 -0.20", "Nb -1.12 -3.60 -0.24", "Nb 0.22 0.78 1.05"], "nearest_slab_atoms_ang": ["N -1.40 -3.90 -2.22", "N -1.30 -0.82 -2.28", "N -1.38 2.28 -2.28", "N 1.83 2.27 -2.27", "N 1.77 -0.78 -2.26", "Ta 0.36 -2.49 -2.12", "Ta 0.24 0.77 -2.06", "Ta 0.24 3.89 -2.10", "Ta -3.03 -2.33 -2.18", "Ta 0.27 -5.45 -2.23", "Ta 3.46 0.69 -2.19", "Ta 3.37 -2.33 -2.24", "Ta 3.36 3.91 -2.25", "Ta -3.03 0.68 -2.21", "Ta -2.93 3.92 -2.24", "Ta -2.97 -5.56 -2.26"]}, "reacted": {"shape": "planar", "distances_between_neighbours_ang": [2.5, 2.5, 2.69, 2.69, 2.69, 2.77, 2.77, 3.16, 3.17], "each_atom's_nearest_in_the_slab_ang": ["N 2.10", "N 2.00", "N 2.04", "N 2.10", "N 2.00", "N 2.04"], "heights_over_the_clean_slab's_highest_atom_but_H_ang": [1.71, 2.01, 1.65, 1.71, 2.01, 1.65], "slab_bonds_parted": {"N–Ta": 4}, "largest_move_of_a_slab_atom_but_H_ang": 1.22, "bader_charge_e": 1.69, "atoms'_Hirshfeld_moments_muB": [0.0, 0.0, 0.0, 0.0, 0.0, 0.0], "moment_of_the_cell_muB": 0.0, "work_function_eV": 3.61, "distance_to_its_periodic_image_ang": 7.1, "atoms_from_its_middle_ang": ["Nb 0.23 1.32 -0.08", "Nb -2.49 0.87 0.22", "Nb -2.91 -1.57 -0.14", "Nb -0.23 -1.32 -0.08", "Nb 2.49 -0.87 0.22", "Nb 2.91 1.57 -0.14"], "nearest_slab_atoms_ang": ["N -3.71 2.04 -0.84", "N 3.71 -2.04 -0.84", "N -3.09 -1.60 -2.17", "N 3.09 1.60 -2.17", "N -0.05 1.68 -2.13", "N 0.05 -1.68 -2.13", "Ta 1.48 0.07 -2.22", "Ta -1.48 -0.07 -2.22", "Ta -1.93 2.81 -1.86", "Ta 1.93 -2.81 -1.86", "Ta 1.52 3.33 -2.12", "Ta -1.52 -3.33 -2.12", "Ta -4.50 0.24 -1.92", "Ta 4.50 -0.24 -1.92", "Ta -4.67 -3.18 -2.19", "Ta 4.67 3.18 -2.19"]}}, "lone_adatom": {"binding_against_the_free_atom_eV": {"PBEsol": 4.98, "r²SCAN+rVV10": 4.11, "RPBE": 3.73}, "in_PBEsol": {"each_atom's_nearest_in_the_slab_ang": ["N 1.97"], "heights_over_the_clean_slab's_highest_atom_but_H_ang": [1.52], "largest_move_of_a_slab_atom_but_H_ang": 0.25, "bader_charge_e": 0.3, "atoms'_Hirshfeld_moments_muB": [0.0], "moment_of_the_cell_muB": 0.0, "work_function_eV": 3.21}}, "free_atom's_unpaired_electrons": {"PBEsol": 5.0, "r²SCAN+rVV10": 5.0, "RPBE": 5.0}, "bulk_metal_cohesive_energy_eV": {"PBEsol": 7.7, "r²SCAN+rVV10": 6.76, "RPBE": 6.39}, "clean_slab_in_PBEsol": {"work_function_eV": 3.39}, "other_runs": "Those of the lone adatom, the clean slab and the other references are in this pair's record of two atoms, and each smaller cluster's in its own.", "notes_on_the_results": {"doubts": ["With 1, 3, 4, 5 and 6 Nb a reacted structure lies lower in PBEsol, so the intact ones that the energies use are only metastable.", "The program questioned the state or energy of the free atom in PBEsol (fractionally_occupied_shell).", "The clean slab is magnetic in r²SCAN+rVV10, which may be an artefact, and the energies there include whatever of that magnetism the metal quenches."]}, "run_times": ["relaxations with a learned potential, and not DFT, 5 runs (102 atoms): 1 to 36 s each on one shared H100.", "search for a cluster's structures on the learned potential PET-MAD-S v1.6.0 (102 atoms): 486 s on 8 vCPUs (AMD EPYC).", "search for a cluster's structures on the learned potential PET-OMat-S v1.0.0 (102 atoms): 444 s on 8 vCPUs (AMD EPYC).", "PBEsol points of a first look at a cluster, in the DFT code, 11 runs (102 atoms): 141 to 334 s each on 8 vCPUs (AMD EPYC, AMD EPYC 9755, Intel Xeon).", "PBEsol points of a first look at a cluster (first steps chosen on PET-OMat-S v1.0.0, corrected to them), in the DFT code, 7 runs (102 atoms): 173 to 742 s each on 8 vCPUs (AMD EPYC, AMD EPYC 9755, Intel Xeon).", "PBEsol points of a first look at a cluster (first steps chosen on PET-MAD-S v1.6.0, corrected to them), in the DFT code, 8 runs (102 atoms): 133 to 553 s each on 8 vCPUs (AMD EPYC, AMD EPYC 9755, Intel Xeon).", "PBEsol points that relax a cluster, in the DFT code, 2 runs (102 atoms): 192 to 421 s each on 8 vCPUs (AMD EPYC, Intel Xeon).", "PBEsol points that relax a cluster (first steps chosen on PET-OMat-S v1.0.0, corrected to them), in the DFT code, 4 runs (102 atoms): 286 to 427 s each on 8 vCPUs (AMD EPYC, Intel Xeon).", "PBEsol points that relax a cluster (first steps chosen on PET-MAD-S v1.6.0, corrected to them), in the DFT code, 3 runs (102 atoms): 329 to 2,306 s each on 8 vCPUs (AMD EPYC, Intel Xeon).", "PBEsol points that relax a cluster, with the search for lower states, in the DFT code (102 atoms): 2,364 s on 32 vCPUs (Intel Xeon).", "PBEsol points that relax a cluster, with the search for lower states (first steps chosen on PET-MAD-S v1.6.0, corrected to them), in the DFT code, 2 runs (102 atoms): 801 to 1,024 s each on 32 vCPUs (AMD EPYC, Intel Xeon).", "PBEsol points that relax a cluster, with the search for lower states (first steps chosen on PET-OMat-S v1.0.0, corrected to them), in the DFT code (102 atoms): 595 s on 32 vCPUs (AMD EPYC).", "r²SCAN+rVV10 points that relax a cluster, with the search for lower states, in the DFT code, 2 runs (102 atoms): 6,005 to 7,226 s each on 32 vCPUs (Intel Xeon).", "RPBE points that relax a cluster, with the search for lower states, in the DFT code (102 atoms): 2,637 s on 32 vCPUs (Intel Xeon).", "PBEsol single points of a cluster lifted off its slab, with the search for lower states, in the DFT code, 2 runs (6 atoms): 183 to 237 s each on 8 vCPUs (AMD EPYC, Intel Xeon).", "r²SCAN+rVV10 points that relax a cluster, with the search for lower states (first steps chosen on PET-MAD-S v1.6.0, corrected to them), in the DFT code (102 atoms): 7,741 s on 32 vCPUs (Intel Xeon).", "RPBE points that relax a cluster, with the search for lower states (first steps chosen on PET-MAD-S v1.6.0, corrected to them), in the DFT code (102 atoms): 3,991 s on 32 vCPUs (Intel Xeon)."]}